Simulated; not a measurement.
{"property": "binding of a point defect to a dislocation", "host": "Mo", "host_structure": "bcc", "dislocation": "1/2⟨111⟩ screw dislocation", "burgers_vector": "1/2⟨111⟩, 2.71 Å long", "line": "⟨111⟩", "defect": "In in place of Mo", "series": ["Substitutes for Mo, and its vacancy, at the 1/2⟨111⟩ screw dislocation in Mo, by defect", "In in place of Mo at the dislocations of Mo, by dislocation", "Substitutional In at the 1/2⟨111⟩ screw dislocation in bcc elements, by host"], "definition": "The defect's energy in the perfect crystal less that at its best place found at the core, each over the same cell without it, so that a positive value means attraction. The defect is defined by the atoms added and removed, and may take any shape.", "cell": "A periodic cell of 693 atoms, 8.1 Å long along the line, has two straight dislocations of opposite sign. Each lies 24 Å from the nearest other, and the cell was strained to cancel its mean normal stresses across the line, which leaves shear stresses of up to 0.2 GPa. One dislocation takes the defect.", "method": "Plane-wave PAW DFT in our DFT code, at 0 K, with no vibrations or spin–orbit coupling. Every run has a cutoff of 330 eV (the middle of its fade, and below the program's default for many elements) and Gaussian smearing of 0.25 eV. PBEsol relaxed the structures, at its own lattice. The values in r²SCAN and RPBE are single points on those, scaled to each one's own volume. Each supercell's energy follows our DFT code's search for lower electronic states, magnetic ones included. The reference is a perfect supercell of 216 atoms with the same length along the line. Forces are under 0.02 eV/Å, with the atoms over 11 Å across the line from the defect held, on a 1×1×2 k-mesh that is shifted by a quarter step. Half-shifted meshes of 2×2×6 and 3×3×8 in the two cells, run from the same moments with no new search, change PBEsol's binding by +0.12 eV, which is added to each method's value. They also decide between places within 0.08 eV.", "search": "At the core the learned potential PET-MAD made 23 relaxations, from unlike sites and from random leaps. DFT relaxed 4 structures: the lowest of those and some sites picked for their strain or bonding. The perfect crystal was searched likewise, with 1 in DFT.", "known_errors": "This kind of calculation narrowly missed its check against measurements. r²SCAN gave 9 of 13 bindings within a factor of 1.5 (median error 18%), while H in Al, N in Fe, O in Ta and Ag in Al were 36 to 70% too weak. Differences between like cases had 13 of 16 signs right, but a median error of 53%, where 50% was allowed. That covers only the hosts Al, Fe, Ni, Cu, Ag, Ta and W. In a test with embedded-atom potentials, this cell bound a vacancy 0% more strongly in W and 6% more strongly in Fe than a cell over twice as wide. In 5 DFT repeats, a line at least half as long again changed the binding by 0.015 eV (3%) on average. In 11 random cases, a search twice as wide and from another seed changed none by over 0.03 eV (3%). On nine bindings in Al, Cu, Mo and W, eight of them in smaller cells, r²SCAN in VASP differed by 0.012 eV (2%) on average, and by at most 0.035 eV (9%). On 27 in Al, Nb and Ta it differed by 0.029 eV (4%) on average, and most for Fe, whose moments differed too: by 0.12 eV (14%) in Ta, and by 0.23 eV in Nb, where our DFT code found no binding. In 58 tests of r²SCAN, PBEsol and RPBE on small cells, these settings gave forces within 0.5% of those at 600 eV with the default cores.", "binding_energy_eV": {"PBEsol": 0.58, "r²SCAN": 0.62, "RPBE": 0.59}, "agreement": "All find attraction. They span 0.04 eV, or 7% of their mean size.", "by_place": {"about": "PBEsol's binding at each unlike place that it relaxed, on the relaxations' mesh, plus the finer meshes' change of the best place's binding. So the other rows can be 0.1 eV off.", "columns": ["x from the core's middle (Å)", "y", "the clean site's volume (% over the crystal's)", "nearest atoms", "binding (eV)"], "rows": [[0.0, 1.6, 3.3, "12 Mo at 2.71–3.19 Å", 0.58], [0.0, -3.0, 1.6, "12 Mo at 2.73–3.17 Å", 0.31], [0.0, 10.4, -0.2, "14 Mo at 2.75–3.21 Å", 0.12], [-12.9, -11.8, 0.1, "14 Mo at 2.77–3.13 Å", 0.08, "between the dislocations"]]}, "structures_in_PBEsol": {"about": "Of the main states. Atoms are given in Å from the guest, with z along the line, and at the core y normal to {110}. The crystal's nearest neighbours are 2.71 Å apart. A Löwdin charge depends on its basis, and suits only a comparison of the two places.", "clean_core": {"atoms_unlike_the_crystal's_by_common_neighbour_analysis_in_2.71_ang_of_line": {"other": 3}}, "at_the_core": {"ang_from_the_core's_middle": 1.6, "clean_site's_Voronoi_volume_percent_over_the_crystal's": 3.3, "nearest_atoms": "12 Mo at 2.71–3.19 Å", "ang_off_its_site": 0.0, "host_atoms_that_moved_over_0.3_bonds": 0, "Lowdin_charge_e": -0.8, "moment_added_to_the_cell_muB": 0.0, "atoms": ["In 0.00 0.00 0.00", "Mo 2.68 -0.02 0.40", "Mo -2.68 -0.01 -0.41", "Mo 1.34 -2.27 0.93", "Mo -1.34 -2.27 -0.93", "Mo -0.06 0.01 2.80", "Mo 0.06 0.01 -2.81", "Mo -1.34 2.24 1.10", "Mo 1.34 2.24 -1.10", "Mo 1.26 2.20 1.63", "Mo -1.26 2.20 -1.63", "Mo -1.32 -2.27 1.81", "Mo 1.32 -2.27 -1.81", "Mo -2.64 -0.03 2.31", "Mo 2.64 -0.03 -2.32", "Mo 2.60 -0.03 3.12", "Mo -2.59 -0.03 -3.12"]}, "in_the_perfect_crystal": {"nearest_atoms": "14 Mo at 2.77–3.11 Å", "ang_off_its_site": 0.0, "host_atoms_that_moved_over_0.3_bonds": 0, "Lowdin_charge_e": -0.8, "moment_added_to_the_cell_muB": 0.0, "atoms": ["In 0.00 0.00 0.00", "Mo 0.00 0.00 -2.77", "Mo 0.00 0.00 2.77", "Mo -2.63 0.00 -0.93", "Mo 2.63 0.00 0.93", "Mo -1.31 -2.27 0.93", "Mo 1.31 2.28 -0.93", "Mo 1.32 -2.28 -0.93", "Mo -1.32 2.28 0.93", "Mo 1.27 -2.20 1.80", "Mo -1.27 2.20 -1.80", "Mo -1.27 -2.20 -1.80", "Mo 2.54 0.00 -1.80", "Mo 1.27 2.20 1.80", "Mo -2.54 0.00 1.80"]}}, "run_times": ["PBEsol relaxation of the host alone in the dipole's cell, with a search for lower electronic states, in our DFT code (693 atoms): 229 s on one H100.", "a search of a defect's sites and shapes, with the learned potential PET-MAD, 2 runs (216 to 693 atoms): 54 to 68 s each on 16 vCPUs (Intel Xeon).", "PBEsol relaxation of the defect in the dipole's cell, with a search for lower electronic states, in our DFT code, 4 runs (693 atoms): 207 to 215 s each on one H200.", "PBEsol single point of the host alone in the dipole's cell, on a finer mesh, in our DFT code (693 atoms): 78 s on one H200.", "PBEsol single point of the defect in the dipole's cell, on a finer mesh, in our DFT code (693 atoms): 101 s on one H100.", "r²SCAN single point of the defect in the dipole's cell, with a search for lower electronic states, in our DFT code (693 atoms): 339 s on one H200.", "r²SCAN single point of the host alone in the dipole's cell, with a search for lower electronic states, in our DFT code (693 atoms): 332 s on one H200.", "RPBE single point of the defect in the dipole's cell, with a search for lower electronic states, in our DFT code (693 atoms): 190 s on one H200.", "RPBE single point of the host alone in the dipole's cell, with a search for lower electronic states, in our DFT code (693 atoms): 180 s on one H200.", "PBEsol relaxation of the host alone in the perfect supercell, with a search for lower electronic states, in our DFT code (216 atoms): 694 s on 16 vCPUs (AMD EPYC).", "PBEsol relaxation of the defect in the perfect supercell, with a search for lower electronic states, in our DFT code (216 atoms): 727 s on 16 vCPUs (AMD EPYC).", "PBEsol single point of the host alone in the perfect supercell, on a finer mesh, in our DFT code (216 atoms): 24 s on one H100.", "PBEsol single point of the defect in the perfect supercell, on a finer mesh, in our DFT code (216 atoms): 25 s on one H200.", "r²SCAN single point of the defect in the perfect supercell, with a search for lower electronic states, in our DFT code (216 atoms): 1,308 s on 16 vCPUs (AMD EPYC).", "r²SCAN single point of the host alone in the perfect supercell, with a search for lower electronic states, in our DFT code (216 atoms): 1,395 s on 16 vCPUs (AMD EPYC).", "RPBE single point of the defect in the perfect supercell, with a search for lower electronic states, in our DFT code (216 atoms): 670 s on 16 vCPUs (AMD EPYC).", "RPBE single point of the host alone in the perfect supercell, with a search for lower electronic states, in our DFT code (216 atoms): 748 s on 16 vCPUs (AMD EPYC)."]}